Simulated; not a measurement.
{"formula": "FrK2Au3Sb2", "space_group": "R-3m", "property": "effective masses", "method": {"name": "r²SCAN+rVV10 without spin–orbit coupling or phonons, as the bare bands' conductivity masses, averaged over each edge's carriers at 300 K", "program": "The DFT code and BoltzTraP2 26.3.1", "known_error": "In our tests against HSE06 with spin–orbit coupling, r²SCAN's mean masses were 8% off for the electrons of 12 semiconductors and 13% off for the holes of nine, which were mostly too light."}, "notes": ["A carrier's mass is the harmonic mean over directions.", "The distance to the next band is the least at one k-point, among the states within 0.1 eV of the edge.", "Spin–orbit coupling on its heavy atoms can change the masses markedly.", "Coordinates of k are in the reciprocal axes of the conventional cell.", "The remaining notes are on the crystal's structure and ground state.", "Nearly all the compounds of Fr from which the hull is built are copies of like elements' compounds, so a missing competing phase is likelier than usual.", "Without spin–orbit coupling, a narrow gap in r²SCAN+rVV10 of a compound of Sb, Te, Hg or Tl can be too wide as well as too narrow.", "With spin–orbit coupling a gap in r²SCAN+rVV10 is usually too narrow, so it needn't be nearer the real one than the gap without."], "values": {"electron_mass_mₑ": 0.24, "electron_masses_by_direction_mₑ": {"in the ab plane": 0.19, "along c": 0.47}, "electron_density_of_states_mass_mₑ": 0.25, "effective_density_of_conduction_states_at_300_K_per_cm3": 3.2e+18, "conduction_bottom_at": "zone-boundary point k = (0, 0, 1.5)", "distance_to_the_next_conduction_band_eV": 0.67, "hole_mass_mₑ": 0.42, "hole_masses_by_direction_mₑ": {"in the ab plane": 0.61, "along c": 0.26}, "hole_density_of_states_mass_mₑ": 1.8, "effective_density_of_valence_states_at_300_K_per_cm3": 5.8e+19, "valence_top_at": "zone-boundary point k = (0, 0.5, 1)", "distance_to_the_next_valence_band_eV": 0.26}, "structure": {"cell": {"a": 6.34, "c": 21.789}, "sites": [["Fr", "3a", 0, 0, 0], ["K", "6c", 0, 0, 0.4205], ["Au", "9d", 0.5, 0, 0.5], ["Sb", "6c", 0, 0, 0.2557]], "relaxed_in": "r²SCAN+rVV10", "starting_structure": "a guess, made by putting other elements into another crystal's structure, with its cell estimated from like compounds, by learned potentials and a fit to DFT's volumes"}, "ground_state": {"method": "r²SCAN+rVV10", "program": "dft", "energy_above_hull_meV_per_atom": 0, "magnetic_order": "none"}, "run_times": {"this_property": ["r²SCAN+rVV10 single point with band energies (8 atoms, 50 k-points, bands at 32 k-points): 27 s on 4 vCPUs (AMD EPYC).", "r²SCAN+rVV10 single point with band energies, 5 runs (8 atoms, 50 k-points): from 17 s (bands at 180 k-points) to 29 s (bands at 320 k-points) on 16 vCPUs (AMD EPYC), summing to 1.8 min.", "BoltzTraP2, band interpolation and Boltzmann transport (8 atoms, 3 bands, 695 irreducible k-points): 17 s on 4 vCPUs (AMD EPYC).", "Together these used 32 vCPU-minutes."]}}